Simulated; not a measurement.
{"series": "Local modes of v_Zr–H_i(-1) across hosts", "what_changes": "the host", "about": "These values are gathered from the members' own records, and the series may have further members that aren't given here. A pair of members is compared in the methods that have both. The methods disagree on it if two put it in opposite orders, each by more than any stated margin, and it's otherwise too close to tell if one is within that margin. Signs are counted likewise. A percentage is null where the mean size is within the margin. Agreement between methods doesn't show that they're right.", "quantities": [{"quantity": "the harmonic wavenumber of the highest local vibrational mode of the defect's light atoms and their neighbours, in cm⁻¹", "methods_and_checks": ["Plane-wave PAW DFT in VASP, by finite displacements, in cells of 64 to 224 sites. Each method relaxes the defect itself, on one fixed lattice. A mode counts as local only outside the host's phonon bands, so a defect with none may still vibrate faster than one whose mode lies in a gap between them. Another method's value is for the mode that is highest in r²SCAN, though it may not be that method's own highest. It's r²SCAN's value times their ratio, which may be from a smaller cell or fewer k-points. A small v is a vacancy. For modes of H, r²SCAN passed a check against 43 measured lines, mostly stretches, in Si, Ge, III–V and II–VI compounds and oxides. Taking the anharmonic fundamental where one is given, it was 3.3% off on average and 12% at worst, and its changes between defects in one host were 15% off, with the right sign in all 61 that were over 3%. Ten of those stretches have only a harmonic value, which was 5% too high on average. With the same anharmonic shifts, HSE06 was about 4% off (mostly too high), PBEsol 6% (mostly too low) and RPBE 3%."], "members": [{"member": "Hf₀.₅Zr₀.₅O₂ in hafnia's polar orthorhombic form, with Hf and Zr in alternate (001) planes", "note": "In r²SCAN it lies 350% above the host's phonon bands. The light atom with the largest share is H (94%), which is nearest to O at 0.98 Å.", "r²SCAN": 3529.0, "HSE06": 3622.0, "PBEsol": 3311.0, "RPBE": 3418.0}, {"member": "zircon, ZrSiO₄", "note": "In r²SCAN it lies 220% above the host's phonon bands. The light atom with the largest share is H (94%), which is nearest to O at 0.98 Å.", "r²SCAN": 3527.0, "HSE06": 3599.0, "PBEsol": 3313.0, "RPBE": 3441.0}], "agreement": {"margin": 10.0, "all methods": {"on_each_member's_sign": {"agree": 2, "disagree": 0}, "on_each_pair's_order": {"agree": 0, "disagree": 1}}, "HSE06 against r²SCAN": {"on_each_member's_sign": {"agree": 2, "disagree": 0}, "on_each_pair's_order": {"agree": 0, "disagree": 0, "too_close_to_tell": 1}, "mean_difference": 82.5, "mean_absolute_difference_as_percent_of_the_mean_size": 2.3, "mean_absolute_difference_in_changes_between_members_as_percent_of_their_mean_size": null}, "PBEsol against r²SCAN": {"on_each_member's_sign": {"agree": 2, "disagree": 0}, "on_each_pair's_order": {"agree": 0, "disagree": 0, "too_close_to_tell": 1}, "mean_difference": -216.0, "mean_absolute_difference_as_percent_of_the_mean_size": 6.1, "mean_absolute_difference_in_changes_between_members_as_percent_of_their_mean_size": null}, "RPBE against r²SCAN": {"on_each_member's_sign": {"agree": 2, "disagree": 0}, "on_each_pair's_order": {"agree": 0, "disagree": 0, "too_close_to_tell": 1}, "mean_difference": -98.5, "mean_absolute_difference_as_percent_of_the_mean_size": 2.8, "mean_absolute_difference_in_changes_between_members_as_percent_of_their_mean_size": null}}}]}